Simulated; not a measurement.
{"material": "amorphous Si₅₄Al₄₆ oxide", "family": "silicate, aluminate and oxynitride glasses", "design": {"Al": 46, "Mg": 0, "Sr": 0, "La": 0, "Y": 0, "Sc": 0, "Ta": 0, "Ti": 0, "nitrogen": 0}, "nominal_atomic_percent": {"Si": 19.5, "Al": 16.61, "O": 63.9}, "method": "One small cell of this glass, which a learned potential quenched from the melt. r²SCAN in the DFT code relaxed the atoms without spin, in a cell whose volume the potential had set, and HSE06 was run on the result. A gap lies between a cell's highest filled and lowest empty levels at Γ, so tail and defect states count. The formation energy is from the elements' crystals and O₂ and N₂ molecules, with no correction. The quench is many orders of magnitude faster than any real melt's, and the glass has no hydrogen or pores, so a deposited film may be denser or lighter. This composition may crystallise or unmix when it is really melted.", "check_against_measurements": "None of these values has been checked against measurements.", "atoms_in_the_cell": {"Al": 12, "O": 50, "Si": 16}, "shows_crystalline_order": false, "formation_energy_ev_per_atom": -2.948, "r2scan_gap_ev": 4.433, "hse06_gap_ev": 5.517, "relaxation": {"converged": true, "steps": 6, "energy_change_ev": -0.122, "largest_force_left_ev_per_angstrom": 0.048}, "structure_from_the_learned_potential": {"cubic_cell_side_angstrom": 10.257, "positions_angstrom": {"Al": [[2.437, 5.197, 2.141], [5.008, 5.073, 0.309], [4.628, 9.85, 9.883], [0.746, 2.645, 1.895], [7.506, 9.326, 5.661], [0.285, 7.218, 5.815], [1.455, 8.019, 8.735], [9.695, 1.365, 4.727], [0.94, 3.063, 6.994], [0.051, 5.719, 8.74], [3.32, 6.779, 5.117], [6.759, 2.04, 5.471]], "O": [[7.069, 8.57, 4.198], [0.71, 8.941, 1.44], [8.115, 0.715, 5.375], [6.025, 9.392, 6.66], [0.724, 0.167, 4.853], [9.986, 2.604, 0.474], [1.22, 6.395, 1.951], [1.813, 7.981, 5.253], [0.159, 5.8, 4.84], [1.71, 1.541, 7.063], [3.379, 9.869, 5.685], [8.818, 5.254, 7.003], [7.131, 2.981, 4.082], [4.721, 7.37, 4.377], [5.512, 3.493, 0.577], [9.477, 2.175, 3.126], [7.616, 7.146, 8.337], [1.602, 1.159, 1.905], [0.349, 7.15, 9.864], [8.837, 7.924, 6.163], [1.232, 3.888, 3.122], [2.683, 5.587, 4.008], [3.61, 4.587, 9.112], [9.521, 2.928, 8.065], [3.951, 5.649, 1.481], [1.797, 3.968, 5.823], [1.246, 4.285, 8.494], [1.995, 3.856, 0.864], [8.248, 4.378, 2.065], [6.751, 6.156, 0.534], [9.714, 2.897, 5.748], [2.603, 9.432, 3.211], [2.564, 2.033, 9.356], [5.755, 8.52, 9.784], [5.316, 6.083, 8.9], [1.482, 9.728, 8.633], [7.163, 3.154, 6.736], [2.996, 7.265, 8.926], [8.945, 7.037, 1.65], [3.959, 0.171, 8.098], [9.098, 4.889, 9.661], [0.628, 6.941, 7.518], [6.733, 6.443, 5.781], [7.257, 1.891, 1.755], [7.582, 2.622, 9.573], [3.646, 6.078, 6.687], [5.608, 0.931, 10.205], [6.847, 6.229, 3.137], [3.203, 9.662, 0.611], [5.208, 1.447, 5.895]], "Si": [[8.647, 3.595, 6.817], [2.338, 3.623, 9.575], [6.294, 7.177, 4.326], [7.777, 5.934, 1.872], [7.928, 6.66, 6.813], [3.768, 6.052, 8.257], [2.099, 9.567, 4.723], [1.342, 4.739, 4.511], [6.422, 2.205, 0.388], [2.051, 9.898, 1.729], [0.246, 7.394, 1.253], [6.449, 7.154, 9.459], [2.347, 0.774, 8.298], [8.005, 2.891, 2.755], [4.696, 0.075, 6.526], [9.039, 3.275, 9.665]]}}, "structure_relaxed_by_dft": {"cubic_cell_side_angstrom": 10.257, "positions_angstrom": {"Al": [[2.485, 5.205, 2.157], [5.001, 5.063, 0.334], [4.671, 9.859, 9.915], [0.761, 2.648, 1.897], [7.473, 9.32, 5.63], [0.261, 7.205, 5.822], [1.477, 8.027, 8.739], [9.664, 1.353, 4.704], [0.931, 3.082, 7.028], [0.113, 5.726, 8.789], [3.335, 6.757, 5.127], [6.719, 2.05, 5.433]], "O": [[7.074, 8.56, 4.162], [0.754, 8.918, 1.449], [8.079, 0.706, 5.346], [5.999, 9.364, 6.627], [0.698, 0.154, 4.856], [9.998, 2.65, 0.46], [1.213, 6.345, 1.957], [1.798, 7.972, 5.266], [0.129, 5.846, 4.774], [1.746, 1.578, 7.072], [3.351, 9.864, 5.712], [8.786, 5.231, 6.929], [7.135, 3.003, 4.066], [4.709, 7.387, 4.365], [5.49, 3.488, 0.642], [9.467, 2.171, 3.111], [7.582, 7.11, 8.304], [1.6, 1.15, 1.905], [0.39, 7.16, 9.882], [8.812, 7.9, 6.158], [1.218, 3.864, 3.166], [2.678, 5.57, 4.022], [3.618, 4.561, 9.136], [9.515, 2.972, 8.056], [3.973, 5.715, 1.485], [1.716, 4.084, 5.892], [1.258, 4.265, 8.562], [2.049, 3.843, 0.914], [8.25, 4.382, 2.038], [6.772, 6.158, 0.529], [9.709, 2.865, 5.743], [2.609, 9.433, 3.228], [2.576, 2.012, 9.389], [5.773, 8.512, 9.766], [5.313, 6.054, 8.929], [1.496, 9.734, 8.6], [7.141, 3.122, 6.73], [2.986, 7.223, 8.935], [8.967, 7.041, 1.671], [3.979, 0.18, 8.102], [9.108, 4.937, 9.65], [0.642, 6.917, 7.525], [6.701, 6.442, 5.753], [7.272, 1.888, 1.728], [7.561, 2.727, 9.572], [3.683, 6.065, 6.695], [5.646, 0.961, 10.145], [6.822, 6.214, 3.112], [3.236, 9.68, 0.626], [5.18, 1.428, 5.854]], "Si": [[8.626, 3.573, 6.785], [2.361, 3.599, 9.621], [6.277, 7.175, 4.291], [7.792, 5.941, 1.868], [7.896, 6.625, 6.783], [3.777, 6.016, 8.267], [2.083, 9.56, 4.737], [1.309, 4.763, 4.514], [6.431, 2.232, 0.381], [2.074, 9.899, 1.744], [0.271, 7.379, 1.275], [6.443, 7.132, 9.459], [2.377, 0.789, 8.299], [8.003, 2.897, 2.738], [4.69, 0.066, 6.52], [9.041, 3.322, 9.666]]}}, "run_times": ["a learned potential's quench at 7 K/ps in LAMMPS, 4 melts to a run, 4 runs (399 atoms): 3,415 to 3,713 s each on 4 vCPUs (AMD EPYC).", "a learned potential's quench of 6 small cells in LAMMPS (83 atoms): 221 s on 4 vCPUs (AMD EPYC).", "r²SCAN relaxation, 6 runs (78 to 83 atoms): 29 to 49 s each on 16 vCPUs (Intel Xeon).", "r²SCAN single point, 6 runs (78 to 83 atoms): 7 to 13 s each on 16 vCPUs (Intel Xeon).", "HSE06 single point, 6 runs (78 to 83 atoms): 17 to 33 s each on 16 vCPUs (Intel Xeon)."]}